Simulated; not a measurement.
{"title": "Diffusion of Ti through HfN, as an interstitial", "series": ["Guests in HfN, between the sites", "Ti in conducting nitrides, between the sites"], "method": "Plane-wave PAW DFT in our DFT code, in a neutral periodic cell of the ideal crystal, of fixed size, at 0 K, with no zero-point energy or spin–orbit coupling. The learned potential PET-OMat-S 1.0 proposed starting structures, and gives none of the values. r²SCAN relaxed them with quicker settings: a 2×2×2 k-mesh, a smearing of 0.2 eV, coarser grids, larger cores for a host's late metals, and plane waves that fade out around 390 eV. r²SCAN's energies are single points at those structures, on a 6×6×6 mesh (interpolated from a coarser one) with that cutoff at 510 eV and a search for lower electronic and magnetic states, and are extrapolated from a smearing of 0.1 eV to none. PBEsol, RPBE and optB86b-vdW gave single points on the coarse mesh, with spin only where r²SCAN has moments and with those structures stretched to each one's own lattice, and take r²SCAN's correction for the mesh. HSE06 did likewise at r²SCAN's lattice, for r²SCAN's lowest form and highest saddle alone, though a hybrid on so coarse a mesh is unreliable in a conductor.", "search": "The potential found 7 forms and tried 50 paths between them. r²SCAN then made 9 relaxations, screened the saddles that could matter by single points, and made 2 climbing-image elastic bands, from bent starts. No saddle's vibrations were calculated. The search lets the guest push out a host atom that stays near, but adds no other defect to the ideal crystal. This is diffusion through the perfect lattice, while in a real film grain boundaries are often much faster.", "definitions": "The migration barrier is the highest saddle of the lowest path found on which the guest can travel without end, over the defect's lowest form. The highest saddle over the guest's own element is the solution energy plus the barrier. The guest comes from hexagonal close-packed Ti. A relaxation volume is by how much the defect would swell a free crystal, and directions are on the conventional cell's three axes.", "known_errors": "Interstitials' barriers in compounds haven't been checked against measurements. In tests, a final mesh 1.6 times as dense moved 9 barriers by 0.01 eV on average (0.4% of their size, and 0.03 eV at most), and 21 vacancies' formation energies by 0.03 eV on average (1.4% of their size, and 0.13 eV at most). Cells of twice the size moved 14 barriers by 0.09 eV on average (3.0% of their size, and 0.39 eV at most), and 12 vacancies' formation energies by 0.07 eV on average (2.3% of their size, and 0.29 eV at most). VASP in our DFT code's place moved 7 barriers by 0.01 eV on average (0.3% of their size, and 0.02 eV at most), and 4 vacancies' formation energies by 0.01 eV on average (0.3% of their size, and 0.02 eV at most). The search can miss a lower path or form. Of 53 routes that a test searched again, twice as hard and with other potentials, 4 ended with a saddle or a resting form over 0.1 eV lower, and 2 with one that much higher, by up to 23% of the barrier. ", "host": {"name": "HfN", "structure": "rock salt", "space_group": "Fm-3m (225)", "r²SCAN lattice constants, Å": [4.526, 4.526, 4.526], "r²SCAN bulk modulus, GPa": 282, "supercell": "128 sites, at least 12.8 Å from their images", "formation energy, eV per atom": {"r²SCAN": -1.88, "PBEsol": -1.88, "RPBE": -1.46, "optB86b-vdW": -1.88}, "r²SCAN mean Bader charges, e": {"Hf": 2.02, "N": -2.02}, "r²SCAN chemical potentials, in eV from the pure elements'": {"Hf-rich (where N vacancies cost nothing)": {"Hf": -0.43, "N": -3.33}, "N-rich (where Hf vacancies cost nothing)": {"Hf": -1.31, "N": -2.44}}}, "values": {"migration barrier, eV": {"r²SCAN": 0.82, "RPBE": 0.76, "optB86b-vdW": 0.72, "HSE06": 0.76}, "solution energy, eV": {"r²SCAN": 9.24, "PBEsol": 9.15, "RPBE": 8.84, "optB86b-vdW": 8.97}, "highest saddle over the guest's own element, eV": {"r²SCAN": 10.06, "PBEsol": 9.84, "RPBE": 9.6, "optB86b-vdW": 9.69}, "directions": "That barrier is for travel in all three dimensions."}, "rates": {"about": "Each is log₁₀ of a rate in s⁻¹, as ν exp(−E/kT) with that functional's energy. ν is 3.5 THz, the frequency in a sine-shaped well of the limiting hop's r²SCAN height, length and mass. That leaves out the entropy and the number of equivalent hops, which can add two or more decades, and an error of 0.1 eV is 0.75 decades at 400 °C.", "one interstitial's passages over the highest saddle": {"100 °C": {"r²SCAN": 1.5, "PBEsol": 3.3, "RPBE": 2.3, "optB86b-vdW": 2.8}, "400 °C": {"r²SCAN": 6.4, "PBEsol": 7.4, "RPBE": 6.9, "optB86b-vdW": 7.1}, "800 °C": {"r²SCAN": 8.7, "PBEsol": 9.3, "RPBE": 9.0, "optB86b-vdW": 9.1}}}, "the lowest form, in r²SCAN": {"form": "The guest lies off the sites, 1.17 Å from the nearest. Empty or shared site: Hf (1.2 Å from the guest). An atom of Hf (2.1 Å from the guest) lies off the sites, 2.08 Å from an atom of N.", "guest's nearest atoms' distances, Å": {"N": [1.99, 1.99, 1.99], "Hf": [2.13, 2.57, 2.57, 2.57]}, "guest's Bader charge, e": 0.99, "guest's Bader volume, Å³": 9.0, "guest's moment, μB": 0.0, "relaxation volume, Å³": 22.4, "atoms around the guest (x y z from it, Å)": "N -1.81 0.58 0.58; N 0.58 -1.81 0.58; N 0.58 0.58 -1.81; Hf 1.23 1.23 1.23; Hf -1.75 -1.75 0.70; Hf -1.75 0.70 -1.75; Hf 0.70 -1.75 -1.75; N -1.61 -1.62 -1.62; Hf -1.52 0.68 2.86; Hf 0.68 -1.52 2.86; Hf -1.52 2.86 0.67; Hf 0.68 2.86 -1.53; Hf 2.86 -1.53 0.67; Hf 2.86 0.68 -1.53; N 0.73 0.73 3.19; N 0.73 3.19 0.72; N 3.19 0.72 0.72"}, "the highest saddle, in r²SCAN": {"on a hop in which": "the guest moves 1.36 Å and an atom of Hf moves 1.11 Å", "guest's nearest atoms' distances, Å": {"N": [1.93, 1.93, 2.34, 2.5], "Hf": [2.09, 2.4]}, "guest's Bader charge, e": 0.96, "guest's Bader volume, Å³": 8.9, "guest's moment, μB": 0.0, "relaxation volume, Å³": 21.9, "atoms around the guest (x y z from it, Å)": "N 1.76 0.05 -0.78; N -0.79 0.05 1.76; Hf -1.48 0.10 -1.48; N -0.80 -2.05 -0.80; Hf 1.69 0.07 1.69; N -0.83 2.21 -0.83; Hf 1.51 -2.22 -0.80; Hf -0.80 -2.22 1.51; Hf 1.48 2.32 -0.79; Hf -0.79 2.32 1.48; N 1.51 -2.21 1.51; N 1.52 2.33 1.52; Hf 1.45 0.06 -3.03; Hf -3.03 0.06 1.45; N -3.37 0.06 -0.76; N -0.76 0.06 -3.37"}, "path": {"about": "Energies here are r²SCAN's with the quicker settings, over form A, which is the lowest with the final ones. These hops can be repeated without end, and each round advances the guest by 1.6 Å along [1 1 0] on average.", "forms": {"A": {"energy, eV": 0.0, "form": "The guest lies off the sites, 1.17 Å from the nearest. Empty or shared site: Hf (1.2 Å from the guest). An atom of Hf (2.1 Å from the guest) lies off the sites, 2.08 Å from an atom of N."}, "B": {"energy, eV": 0.45, "form": "The guest lies off the sites, 1.87 Å from the nearest."}}, "hops": [{"from": "A", "to": "B", "in which": "the guest moves 0.7 Å", "top, eV": 0.49}, {"from": "B", "to": "A", "in which": "the guest moves 0.7 Å", "top, eV": 0.49}, {"from": "A", "to": "A", "in which": "the guest moves 1.36 Å and an atom of Hf moves 1.11 Å"}]}, "run_times": ["r²SCAN relaxation of the perfect supercell, in our DFT code (128 atoms): 129 s on 16 vCPUs (AMD EPYC).", "r²SCAN single points at the full cutoff, on the fine mesh with a search for lower electronic states, and on the coarse mesh, in our DFT code, 4 runs (128 to 129 atoms): 49 to 67 s each on one H100.", "single points in PBEsol, RPBE, optB86b-vdW, in our DFT code, 2 runs (128 to 129 atoms): 206 to 1,117 s each on 8 vCPUs (AMD EPYC, Intel Xeon).", "relaxations of a reference crystal or molecule in each functional, in our DFT code, 8 runs (2 atoms): 7 to 22 s each on 8 vCPUs (AMD EPYC).", "a search for forms and paths with the learned potential PET-OMat-S 1.0, which only proposes structures (129 atoms): 1,414 s on 8 vCPUs (AMD EPYC).", "a stretch of the search for the lowest path, which is many r²SCAN relaxations and elastic bands, in our DFT code, 2 runs (129 atoms): 2 to 3,530 s each on 16 vCPUs (AMD EPYC).", "single points in HSE06, in our DFT code (129 atoms): 95 s on one H200."]}